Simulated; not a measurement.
{"material": "amorphous Si₄₂Y₄₀La₁₈ oxynitride with 22% N", "family": "silicate, aluminate and oxynitride glasses", "design": {"Al": 0, "Mg": 0, "Sr": 0, "La": 18, "Y": 40, "Sc": 0, "Ta": 0, "Ti": 0, "nitrogen": 22}, "nominal_atomic_percent": {"Si": 16.53, "Y": 15.74, "La": 7.08, "O": 47.3, "N": 13.34}, "method": "One small cell of this glass, which a learned potential quenched from the melt. r²SCAN in the DFT code relaxed the atoms without spin, in a cell whose volume the potential had set, and HSE06 was run on the result. A gap lies between a cell's highest filled and lowest empty levels at Γ, so tail and defect states count. The formation energy is from the elements' crystals and O₂ and N₂ molecules, with no correction. The quench is many orders of magnitude faster than any real melt's, and the glass has no hydrogen or pores, so a deposited film may be denser or lighter. This composition may crystallise, unmix or lose nitrogen when it is really melted.", "check_against_measurements": "None of these values has been checked against measurements.", "atoms_in_the_cell": {"La": 6, "N": 11, "O": 38, "Si": 13, "Y": 13}, "shows_crystalline_order": false, "formation_energy_ev_per_atom": -2.979, "r2scan_gap_ev": 3.688, "hse06_gap_ev": 4.603, "relaxation": {"converged": true, "steps": 7, "energy_change_ev": -0.144, "largest_force_left_ev_per_angstrom": 0.036}, "structure_from_the_learned_potential": {"cubic_cell_side_angstrom": 10.394, "positions_angstrom": {"La": [[8.954, 6.965, 8.566], [4.544, 8.46, 8.81], [2.815, 10.053, 3.111], [5.23, 2.039, 1.135], [1.349, 2.049, 6.187], [4.901, 3.257, 7.935]], "N": [[0.266, 0.064, 10.362], [3.633, 6.698, 0.116], [1.105, 5.603, 9.836], [1.529, 8.104, 1.182], [9.991, 7.478, 6.566], [6.597, 2.821, 4.733], [9.25, 7.825, 0.373], [4.14, 1.722, 5.934], [8.191, 9.298, 5.039], [4.395, 8.026, 2.939], [4.422, 6.699, 7.224]], "O": [[9.248, 4.645, 0.719], [1.995, 5.527, 7.216], [5.29, 0.475, 3.733], [2.452, 6.67, 5.076], [3.228, 10.237, 7.79], [7.031, 8.244, 2.46], [6.803, 7.571, 7.871], [4.082, 4.572, 5.737], [6.769, 5.005, 7.421], [0.556, 0.106, 7.639], [3.894, 5.081, 2.256], [7.353, 1.272, 0.763], [0.489, 9.167, 4.74], [6.757, 1.997, 7.691], [4.293, 1.677, 9.535], [2.955, 1.348, 1.531], [4.321, 2.861, 3.445], [3.253, 9.55, 5.375], [5.023, 4.184, 10.391], [5.559, 9.775, 6.584], [8.874, 4.208, 5.049], [8.875, 2.422, 3.005], [5.613, 8.996, 0.502], [1.317, 1.317, 3.907], [7.357, 4.617, 2.932], [5.969, 6.366, 1.228], [1.431, 3.839, 4.846], [9.631, 9.719, 2.146], [8.553, 9.788, 8.743], [9.468, 1.947, 8.888], [6.285, 6.62, 5.282], [1.946, 3.225, 8.418], [2.012, 7.977, 8.811], [9.554, 6.968, 3.968], [10.114, 4.594, 7.663], [0.989, 3.129, 0.766], [0.984, 5.195, 2.26], [9.268, 1.569, 5.977]], "Si": [[5.155, 1.921, 4.538], [9.515, 8.225, 5.086], [5.549, 7.917, 1.748], [2.032, 7.126, 10.189], [1.21, 4.686, 8.37], [0.071, 8.965, 0.9], [6.085, 6.427, 6.917], [3.307, 5.889, 6.268], [7.962, 3.435, 3.925], [4.088, 0.116, 6.423], [9.912, 0.348, 8.872], [4.583, 5.511, 0.784], [0.49, 4.721, 0.782]], "Y": [[8.316, 3.31, 7.034], [2.131, 3.136, 2.897], [7.771, 9.564, 0.67], [9.178, 2.358, 0.727], [2.171, 1.439, 9.865], [2.502, 6.777, 2.792], [9.593, 0.497, 4.002], [1.569, 8.706, 6.75], [0.208, 5.527, 5.409], [8.47, 6.419, 2.121], [7.65, 0.155, 6.886], [6.026, 8.768, 4.517], [5.398, 4.88, 4.003]]}}, "structure_relaxed_by_dft": {"cubic_cell_side_angstrom": 10.394, "positions_angstrom": {"La": [[8.943, 6.862, 8.593], [4.538, 8.456, 8.808], [2.711, 10.034, 3.087], [5.229, 2.041, 1.143], [1.393, 2.02, 6.143], [4.917, 3.265, 7.904]], "N": [[0.215, 0.088, 0.003], [3.607, 6.714, 0.168], [1.116, 5.619, 9.82], [1.523, 8.129, 1.198], [9.979, 7.48, 6.589], [6.582, 2.844, 4.735], [9.257, 7.821, 0.363], [4.162, 1.719, 5.948], [8.162, 9.279, 5.047], [4.406, 8.022, 2.918], [4.431, 6.705, 7.229]], "O": [[9.261, 4.63, 0.676], [2.0, 5.57, 7.203], [5.299, 0.47, 3.737], [2.465, 6.67, 5.056], [3.237, 10.258, 7.807], [7.052, 8.209, 2.431], [6.805, 7.596, 7.873], [4.097, 4.593, 5.739], [6.807, 5.024, 7.426], [0.587, 0.153, 7.683], [3.898, 5.028, 2.228], [7.367, 1.262, 0.794], [0.459, 9.191, 4.769], [6.765, 1.997, 7.71], [4.287, 1.671, 9.558], [2.951, 1.322, 1.533], [4.298, 2.847, 3.448], [3.16, 9.619, 5.377], [5.02, 4.19, 10.344], [5.513, 9.733, 6.555], [8.893, 4.198, 5.061], [8.87, 2.441, 3.013], [5.623, 8.969, 0.482], [1.282, 1.33, 3.879], [7.385, 4.653, 2.957], [5.961, 6.345, 1.198], [1.468, 3.843, 4.838], [9.631, 9.706, 2.177], [8.558, 9.817, 8.737], [9.486, 1.969, 8.905], [6.279, 6.6, 5.286], [2.01, 3.251, 8.391], [2.015, 8.015, 8.838], [9.57, 6.986, 3.982], [10.157, 4.58, 7.65], [1.017, 3.14, 0.748], [0.962, 5.229, 2.22], [9.225, 1.52, 6.014]], "Si": [[5.145, 1.916, 4.533], [9.501, 8.23, 5.114], [5.561, 7.89, 1.728], [2.023, 7.148, 10.201], [1.251, 4.696, 8.352], [0.05, 8.975, 0.913], [6.101, 6.438, 6.922], [3.32, 5.904, 6.259], [7.968, 3.452, 3.935], [4.069, 0.113, 6.421], [9.907, 0.372, 8.883], [4.575, 5.495, 0.758], [0.495, 4.713, 0.752]], "Y": [[8.344, 3.268, 7.052], [2.12, 3.14, 2.893], [7.77, 9.564, 0.644], [9.214, 2.295, 0.746], [2.185, 1.447, 9.847], [2.555, 6.751, 2.769], [9.506, 0.5, 4.027], [1.539, 8.726, 6.767], [0.214, 5.525, 5.421], [8.516, 6.44, 2.134], [7.599, 0.111, 6.903], [6.011, 8.745, 4.494], [5.411, 4.866, 4.005]]}}, "run_times": ["a learned potential's quench at 7 K/ps in LAMMPS, 4 melts to a run, 4 runs (399 to 401 atoms): 3,152 to 3,879 s each on 4 vCPUs (AMD EPYC).", "a learned potential's quench of 6 small cells in LAMMPS (81 atoms): 226 s on 4 vCPUs (AMD EPYC).", "r²SCAN relaxation, 6 runs (79 to 84 atoms): 33 to 78 s each on 16 vCPUs (AMD EPYC, Intel Xeon).", "r²SCAN single point, 6 runs (79 to 84 atoms): 5 to 15 s each on 16 vCPUs (AMD EPYC, Intel Xeon).", "HSE06 single point, 6 runs (79 to 84 atoms): 13 to 27 s each on 16 vCPUs (AMD EPYC, Intel Xeon)."]}